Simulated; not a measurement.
{"material": "P4/nmm NdSF(001) on I-4 Cu₂ZnSnSe₄(100)", "family": "junctions of semiconductors and insulators", "design": {"substrate": "Cu2ZnSnSe4", "film": "NdSF", "fit": 1}, "method": "One abrupt interface between two stoichiometric slabs in vacuum, at 0 K, with the film strained to the substrate. Indices are on the axes of each space group's standard setting. Each crystal was relaxed beforehand in r²SCAN+rVV10 in VASP. The learned potential PET-MAD ranked its faces and endings, and with D3 chose the arrangement, and but for magnetic metals and some other magnets set the film's thinning and inner displacements and each slab's far face, which DFT holds as they are. r²SCAN+rVV10 in our DFT code (PAW, 480 eV, dipole correction) relaxed up to 6 Å on each side of the interface, and the same atoms of each slab alone, for up to three pairs of endings. The values are those of the pair with the highest work of separation less the cost of its two cuts, which is the potential's less what the bare slabs gain in DFT. Band edges are those of the unstrained bulk crystals in HSE06, plus any spin–orbit shift from r²SCAN in VASP, lined up by the atoms' potentials in each slab's middle, and followed to the interface along any field there.", "check_against_measurements": {"summary": "The valence offsets were compared with published measurements on 103 pairs, whatever face was measured, and the conduction offsets on 40, many of them derived from measured gaps. They were 0.91 and 0.93 eV off (root mean square). Half of the valence offsets were within 0.38 eV, but 19 missed by over 1 eV, and the worst by 3.9 eV. Sorted afterwards, those with a face that is said to be made neutral by a partly filled plane, or with a warning of a field, did no better than predicting no change, and those with a gap of over 6 eV were about 1.2 eV off. The work and the dipole are unchecked. About a fifth of the library was added after this comparison: most of its magnets, ordered alloys and semimetals, every crystal of over 24 atoms, and those with Pr, Nd or a noble gas.", "properties": {"valence offset": {"bar": "missed, with a mean error in a change of 0.92 eV, against a bar of 0.35 and 1.76 for predicting no change", "least_change_taken_as_resolved": "0.95 eV"}, "conduction offset": {"bar": "missed, with a mean error in a change of 0.70 eV, against a bar of 0.35 and 1.42 for predicting no change", "least_change_taken_as_resolved": "0.95 eV"}}}, "warnings": ["The 4f electrons of Nd are held in the core, as for a trivalent atom, by pslibrary's PAW files with an added f projector that was set by agreement with VASP.", "In real NdSF, 4f levels can lie inside this gap, which may then be narrower, and neither code has them.", "Nothing tests how far the two crystals would react in time, or whether this interface could be grown. Other faces, endings or oxygen contents can give very different values."], "caution": "Some of these results are doubtful; see the notes after them.", "substrate": {"formula": "Cu2ZnSnSe4", "space_group": "I-4", "lattice_lengths_A": [5.678, 5.678, 11.33], "face": "(100)", "cells_in_the_ending": 1, "outer_planes_before_relaxing": "Se₂, Cu₂ZnSn at 1.5 Å, Se₄ at 2.9 Å (the cut goes through a plane of Se₄, and leaves it partly filled, with Se₂)", "on_the_relaxed_bare_face": "each element's outermost atom lies at a depth of 0.0 Å for Se, 1.4 Å for Sn, 1.5 Å for Zn and 1.6 Å for Cu", "hse06_gap_eV": 0.76, "r2scan_rvv10_gap_without_spin_orbit_coupling_eV": 0.08, "spin_orbit_coupling_included": true, "bare_ionisation_energy_eV": 5.28, "bare_electron_affinity_eV": 4.52}, "film": {"formula": "NdSF", "space_group": "P4/nmm", "lattice_lengths_A": [3.932, 3.932, 6.899], "face": "(001)", "cells_in_the_ending": 1, "outer_planes_before_relaxing": "S, Nd at 0.9 Å, F₂ at 2.4 Å", "on_the_relaxed_bare_face": "each element's outermost atom lies at a depth of 0.0 Å for S, 0.9 Å for Nd and 2.4 Å for F", "note": "The lattice lengths are the unstrained crystal's, and the bare levels the strained film's.", "hse06_gap_eV": 2.05, "r2scan_rvv10_gap_without_spin_orbit_coupling_eV": 1.61, "spin_orbit_coupling_included": true, "bare_ionisation_energy_eV": 6.9, "bare_electron_affinity_eV": 4.85}, "fit": "4 cells of NdSF(001) on 1 of Cu₂ZnSnSe₄(100), with [110] along [010], in 64.3 Å² and 136 atoms; the film is strained by +2.1% and +1.9% in the plane and −2.1% along its normal", "values": {"valence_offset_eV": -1.01, "conduction_offset_eV": 0.28, "work_of_separation_J_per_m2": 0.43, "shortest_distance_across_A": 3.13, "interface_dipole_eV": 0.6, "alignment": "straddling (type I), with the lower conduction edge in Cu₂ZnSnSe₄ and the higher valence edge in Cu₂ZnSnSe₄"}, "standard_errors": {"work_of_separation_J_per_m2": 0.05, "valence_offset_eV": 0.04, "conduction_offset_eV": 0.04, "interface_dipole_eV": 0.32, "shortest_distance_across_A": 0.45}, "definitions": {"valence_offset_eV": "The film's valence edge less the substrate's.", "conduction_offset_eV": "The film's conduction edge less the substrate's.", "work_of_separation_J_per_m2": "The energy to part the interface into two relaxed slabs, with the film still strained.", "shortest_distance_across_A": "The shortest distance between an atom of the substrate and one of the film.", "interface_dipole_eV": "How far joining raises the film's levels against the substrate's, from where a common vacuum level puts them.", "standard_errors": "Rough allowances for tied endings, a field in a slab, charge in r²SCAN's bands or a semimetal's gap on the k-mesh. They aren't statistical, and leave out the method's own error."}, "search": ["the learned potential PET-MAD, with D3's dispersion, relaxed 32 placings of 2 pairs of endings, and has a work of separation of 0.40 J/m² for this one", "Cu₂ZnSnSe₄ ends, before relaxing and in one cell of its face, in Se₂, Cu₂ZnSn at 1.5 Å, Se₄ at 2.9 Å (the cut goes through a plane of Se₄, and leaves it partly filled, with Se₂)", "NdSF ends, before relaxing and in one cell of its face, in S, Nd at 0.9 Å, F₂ at 2.4 Å", "the potential has no spin, and was given La in place of Nd"], "other_endings": ["in the same DFT with Cu₂ZnSnSe₄ ending in another arrangement of the same planes, which ranks 0.06 J/m² behind: valence offset −0.94 eV, conduction offset +0.35 eV, dipole −0.04 eV and work of separation 0.33 J/m², with a bare ionisation energy of 6.00 eV for Cu₂ZnSnSe₄ and S–Cu nearest across (its joined cell's furthest atom, of Zn, moved 0.68 Å)", "another pair of endings ties with the first, in this ranking or in the potential's alone, so its values could have come first"], "bonding": "shortest distance across 3.13 Å (Nd–Se, the film's atom first); contacts within 1.17 times their covalent radii and 0.7 Å of both atoms' shortest: Nd–Se 3.1 per nm² at 3.13–3.15 Å", "structure": {"cell_A": [[5.678, 0.0, 0.0], [0.0, 11.33, 0.0], [0.0, 0.0, 57.6]], "symbols": "Se Se Cu Cu Zn Sn Se Se Se Se Cu Cu Zn Sn Se Se Se Se Cu Cu Zn Sn Se Se Se Se Cu Cu Zn Sn Se Se Se Se Cu Cu Zn Sn Se Se Se Se Cu Cu Zn Sn Se Se Se Se Cu Cu Zn Sn Se Se Se Se Cu Cu Zn Sn Se Se S Nd F F Nd S S Nd F F Nd S S Nd F F Nd S S Nd F F Nd S S Nd F F Nd S S Nd F F Nd S S Nd F F Nd S S Nd F F Nd S S Nd F F Nd S S Nd F F Nd S S Nd F F Nd S S Nd F F Nd S", "substrate_atoms": 64, "positions_from_the_learned_potential_A": [[4.84, 0.91, 7.16], [0.96, 10.59, 7.03], [2.75, 5.53, 9.4], [0.47, 9.15, 8.76], [2.81, 0.1, 8.54], [0.59, 3.03, 8.24], [1.23, 7.16, 9.83], [4.25, 9.96, 9.91], [4.37, 4.07, 9.94], [1.51, 1.42, 10.11], [5.67, 11.32, 11.33], [2.87, 2.86, 11.4], [5.6, 5.61, 11.36], [2.83, 8.49, 11.41], [4.21, 1.36, 12.71], [1.52, 4.31, 12.75], [1.32, 9.97, 12.86], [4.31, 7.02, 12.9], [2.84, 5.67, 14.22], [0.0, 8.5, 14.22], [2.84, 11.33, 14.22], [0.0, 2.83, 14.22], [1.37, 7.02, 15.55], [4.36, 9.97, 15.59], [4.16, 4.31, 15.7], [1.47, 1.36, 15.74], [0.0, 0.0, 17.06], [2.84, 2.83, 17.06], [0.0, 5.67, 17.06], [2.84, 8.5, 17.06], [4.21, 1.36, 18.38], [1.52, 4.31, 18.43], [1.32, 9.97, 18.54], [4.31, 7.02, 18.58], [2.84, 5.67, 19.9], [0.0, 8.5, 19.9], [2.84, 0.0, 19.9], [0.0, 2.83, 19.9], [1.37, 7.02, 21.22], [4.36, 9.97, 21.27], [4.16, 4.31, 21.38], [1.47, 1.36, 21.42], [0.0, 0.0, 22.74], [2.84, 2.83, 22.74], [0.0, 5.67, 22.74], [2.84, 8.5, 22.74], [4.21, 1.36, 24.06], [1.52, 4.31, 24.11], [1.36, 10.04, 24.22], [4.28, 7.02, 24.24], [2.81, 5.68, 25.63], [5.59, 8.58, 25.48], [2.95, 11.3, 25.64], [0.06, 2.77, 25.55], [1.31, 7.18, 26.78], [4.21, 9.79, 27.06], [4.28, 4.3, 26.97], [1.56, 1.36, 27.19], [0.35, 10.86, 27.97], [2.49, 3.31, 28.08], [5.62, 5.88, 28.27], [2.16, 8.91, 28.62], [1.8, 4.9, 29.59], [3.57, 6.68, 29.57], [1.29, 10.06, 50.57], [1.29, 7.22, 49.66], [5.55, 8.64, 48.03], [2.7, 8.63, 48.03], [1.28, 10.05, 46.42], [1.28, 7.22, 45.56], [1.28, 10.05, 43.51], [1.28, 7.22, 42.7], [5.54, 8.63, 41.16], [2.7, 8.63, 41.16], [1.28, 10.05, 39.62], [1.28, 7.22, 38.81], [1.28, 10.05, 36.75], [1.28, 7.22, 35.89], [5.51, 8.68, 34.3], [2.7, 8.66, 34.28], [1.27, 10.07, 32.64], [1.18, 7.32, 31.84], [1.29, 4.39, 50.57], [1.29, 1.56, 49.66], [5.55, 2.97, 48.03], [2.7, 2.97, 48.03], [1.28, 4.38, 46.42], [1.28, 1.55, 45.56], [1.28, 4.39, 43.51], [1.28, 1.55, 42.7], [5.54, 2.97, 41.16], [2.7, 2.97, 41.16], [1.28, 4.39, 39.62], [1.28, 1.55, 38.81], [1.28, 4.39, 36.75], [1.29, 1.55, 35.91], [5.57, 2.92, 34.32], [2.71, 2.94, 34.29], [1.3, 4.37, 32.68], [1.3, 1.55, 31.68], [4.13, 1.56, 50.57], [4.13, 10.05, 49.66], [2.71, 0.14, 48.03], [5.54, 0.13, 48.03], [4.12, 1.55, 46.42], [4.12, 10.05, 45.56], [4.12, 1.55, 43.51], [4.12, 10.05, 42.7], [2.7, 0.14, 41.16], [5.54, 0.14, 41.16], [4.12, 1.55, 39.62], [4.12, 10.05, 38.81], [4.12, 1.55, 36.75], [4.12, 10.05, 35.9], [2.71, 0.13, 34.27], [5.54, 0.13, 34.27], [4.14, 1.54, 32.66], [4.1, 10.05, 31.65], [4.13, 7.23, 50.57], [4.13, 4.39, 49.66], [2.71, 5.8, 48.03], [5.54, 5.8, 48.03], [4.12, 7.22, 46.42], [4.12, 4.39, 45.56], [4.12, 7.22, 43.51], [4.12, 4.39, 42.7], [2.7, 5.8, 41.16], [5.54, 5.8, 41.16], [4.12, 7.22, 39.62], [4.12, 4.39, 38.81], [4.12, 7.22, 36.75], [4.13, 4.38, 35.89], [2.7, 5.8, 34.28], [5.55, 5.81, 34.31], [4.11, 7.23, 32.68], [4.23, 4.3, 31.86]], "relaxed_positions_A": [[4.84, 0.91, 7.16], [0.96, 10.59, 7.03], [2.75, 5.53, 9.4], [0.47, 9.15, 8.76], [2.81, 0.1, 8.54], [0.59, 3.03, 8.24], [1.23, 7.16, 9.83], [4.25, 9.96, 9.91], [4.37, 4.07, 9.94], [1.51, 1.42, 10.11], [5.67, 11.32, 11.33], [2.87, 2.86, 11.4], [5.6, 5.61, 11.36], [2.83, 8.49, 11.41], [4.21, 1.36, 12.71], [1.52, 4.31, 12.75], [1.32, 9.97, 12.86], [4.31, 7.02, 12.9], [2.84, 5.67, 14.22], [0.0, 8.5, 14.22], [2.84, 11.33, 14.22], [0.0, 2.83, 14.22], [1.37, 7.02, 15.55], [4.36, 9.97, 15.59], [4.16, 4.31, 15.7], [1.47, 1.36, 15.74], [0.0, 0.0, 17.06], [2.84, 2.83, 17.06], [0.0, 5.67, 17.06], [2.84, 8.5, 17.06], [4.21, 1.36, 18.38], [1.52, 4.31, 18.43], [1.32, 9.97, 18.54], [4.31, 7.02, 18.58], [2.84, 5.67, 19.9], [0.0, 8.5, 19.9], [2.84, 0.0, 19.9], [0.0, 2.83, 19.9], [1.37, 7.02, 21.22], [4.36, 9.97, 21.27], [4.16, 4.31, 21.38], [1.47, 1.36, 21.42], [0.0, 0.0, 22.74], [2.84, 2.83, 22.74], [0.0, 5.67, 22.74], [2.84, 8.5, 22.74], [4.21, 1.36, 24.06], [1.52, 4.31, 24.11], [1.35, 10.03, 24.22], [4.29, 7.02, 24.24], [2.82, 5.7, 25.62], [5.6, 8.59, 25.5], [2.96, 11.29, 25.64], [0.06, 2.77, 25.56], [1.29, 7.15, 26.79], [4.21, 9.78, 27.08], [4.25, 4.29, 26.98], [1.58, 1.37, 27.2], [0.34, 10.89, 27.95], [2.48, 3.32, 28.15], [5.59, 5.87, 28.3], [2.14, 8.88, 28.62], [1.79, 4.9, 29.63], [3.58, 6.7, 29.61], [1.3, 10.06, 50.39], [1.3, 7.22, 49.48], [5.55, 8.64, 47.85], [2.71, 8.63, 47.85], [1.29, 10.05, 46.24], [1.29, 7.22, 45.38], [1.29, 10.05, 43.33], [1.29, 7.22, 42.52], [5.55, 8.64, 40.98], [2.71, 8.64, 40.98], [1.29, 10.05, 39.44], [1.29, 7.22, 38.63], [1.29, 10.05, 36.57], [1.28, 7.22, 35.74], [5.51, 8.68, 34.24], [2.71, 8.66, 34.22], [1.28, 10.08, 32.69], [1.18, 7.34, 31.85], [1.3, 4.39, 50.39], [1.3, 1.56, 49.48], [5.55, 2.97, 47.85], [2.71, 2.97, 47.85], [1.29, 4.38, 46.24], [1.29, 1.55, 45.38], [1.29, 4.39, 43.33], [1.29, 1.56, 42.52], [5.55, 2.97, 40.98], [2.71, 2.97, 40.98], [1.29, 4.39, 39.44], [1.29, 1.55, 38.63], [1.29, 4.39, 36.57], [1.3, 1.55, 35.77], [5.59, 2.92, 34.25], [2.71, 2.95, 34.22], [1.31, 4.36, 32.67], [1.31, 1.54, 31.72], [4.14, 1.56, 50.39], [4.14, 10.06, 49.48], [2.72, 0.14, 47.85], [5.55, 0.14, 47.85], [4.13, 1.55, 46.24], [4.13, 10.05, 45.38], [4.13, 1.55, 43.33], [4.13, 10.05, 42.52], [2.71, 0.14, 40.98], [5.55, 0.14, 40.98], [4.13, 1.55, 39.44], [4.13, 10.05, 38.63], [4.13, 1.55, 36.57], [4.12, 10.05, 35.77], [2.71, 0.13, 34.22], [5.54, 0.13, 34.21], [4.14, 1.54, 32.69], [4.1, 10.06, 31.69], [4.14, 7.23, 50.39], [4.14, 4.39, 49.48], [2.72, 5.8, 47.85], [5.55, 5.8, 47.85], [4.13, 7.22, 46.24], [4.13, 4.39, 45.38], [4.13, 7.22, 43.33], [4.13, 4.39, 42.52], [2.71, 5.8, 40.98], [5.55, 5.8, 40.98], [4.13, 7.22, 39.44], [4.13, 4.39, 38.63], [4.13, 7.22, 36.57], [4.14, 4.39, 35.74], [2.71, 5.81, 34.19], [5.56, 5.81, 34.23], [4.11, 7.24, 32.66], [4.25, 4.29, 31.87]], "largest_force_eV_per_A": 0.038}, "notes_on_the_results": {"known_limit": "Our DFT code often warns that a k-mesh, which is shifted off Γ, lacks the crystal's symmetry. For 107 bulk crystals with that warning, the HSE06 gaps were within 0.1 eV of VASP's. Its effect on the slabs is untested. ", "warnings": ["Cu₂ZnSnSe₄'s bare levels, and so the dipole, are those of its partly filled plane, and may be far from a real surface's. So may the line-up, where the crystals hardly bond.", "r²SCAN all but closes Cu₂ZnSnSe₄'s gap, so its edges are less sure."]}, "run_times": ["structure search with the learned potential PET-MAD and D3 (136 atoms): 251 s on 16 vCPUs (AMD EPYC).", "r²SCAN+rVV10 potentials and edges of a bulk crystal in our DFT code, 2 runs (6 to 8 atoms): 4 to 9 s each on 16 vCPUs (AMD EPYC).", "HSE06 band edges of a bulk crystal in our DFT code (8 atoms): 23 s on 16 vCPUs (Intel Xeon).", "HSE06 band edges of a bulk crystal in our DFT code (6 atoms): 16 s on 16 vCPUs (AMD EPYC).", "r²SCAN+rVV10 relaxation of a slab in our DFT code, 5 runs (64 to 136 atoms): 90 to 1,423 s each on 16 vCPUs (AMD EPYC, Intel Xeon).", "r²SCAN+rVV10 single point of a slab in our DFT code, 5 runs (64 to 136 atoms): 24 to 449 s each on 16 vCPUs (AMD EPYC, Intel Xeon)."]}